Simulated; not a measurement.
{"reaction": "NbH3Cp2 + SiH3N(CH3)2 → NbH2(N(CH3)2)Cp2 + SiH4", "what": "Exchange of ligands in the gas: H on Nb changes places with N(CH3)2 on the Si of SiH3N(CH3)2.", "abbreviations": {"Cp": "cyclopentadienyl, C5H5"}, "about": "One reaction of two uncharged molecules in the gas. The first is a precursor for atomic layer or chemical vapour deposition, a fragment of one or the product of its earlier exchanges, and the other a co-reactant, etchant, by-product or radical that it may meet. Such reactions run where doses overlap, and are only analogues of those on a surface. The reaction was listed by rule, so the same pair may react faster in another way, and its molecules may never have been made. Each is taken as a monomer, though some, such as BH3 and many of Al's, dimerise. Formulas show which atoms are joined, and no multiple bonds.", "method": {"program": "PySCF 2.15.1, in Gaussian basis sets with density fitting. Elements beyond Kr have scalar-relativistic core potentials, and lighter ones no relativity.", "search": "The learned potential OrbMol-v2 searched each molecule's shapes, conformers and spins. It sought the path from random guesses with the bonds half made, and by drawing the free molecules together, and followed each saddle down on both sides. Isomers of one complex are taken to interconvert freely.", "structures": "The lowest few forms of each molecule and the lowest path's saddles were relaxed in ωB97X-D3(BJ), in def2-TZVP with def2-SVP on C and H. So were that path's intermediates, and the reactants' complex and the deepest one where the potential binds them by over 34 kJ/mol, in one whole spin. That functional also gave the harmonic vibrations (by finite differences), the dipoles, the Mayer bond orders and the Hirshfeld charges, whose free atoms are spherical, spin-restricted Hartree–Fock ones.", "energies": "Single points on those structures in def2-TZVPD, with no counterpoise correction. ωB97M-V is the main method, and each molecule has the spin that is lowest in it. Open shells are unrestricted, and so is a singlet saddle, pair's complex or molecule with a partly filled d shell, where ωB97X-D3(BJ) finds that lower. Those states were tested for stability only in that functional, from which the others start. The d⁰ molecules of Cr, Ru and Os were tested too, unless a doubt says otherwise, but are taken as open shells only where all four functionals prefer that by 8 kJ/mol or more, since exact exchange favours it. Other singlet molecules are restricted and untested. r²SCAN has no exact exchange, and usually puts barriers too low. Spin–orbit coupling is left out, but for the levels of free O, OH and halogen atoms, which are from separate first-order PBE0 runs in our DFT code.", "thermal_terms": "Ideal gases at 1 bar, of rigid rotors with unscaled harmonic vibrations, each in one conformer. The entropy of modes under about 100 cm⁻¹ is damped by Grimme's formula. All the methods share these terms.", "rates": "Transition-state theory from the free reactants over each saddle, with Eckart's tunnelling. That is in series with their meeting, as hard spheres 5 Å across, and with the products' parting, by detailed balance with such a meeting (or for a single product, with its falling apart at kT/h). They're forward rates, in the limit of high pressure, with any complex in a steady state. An error of 10 kJ/mol changes one eightfold at 300 °C. The shared entropies' error can be tenfold too, and isn't in the spread."}, "known_errors": ["Against measurements on small molecules, ωB97M-V missed three of our five marks. Its reaction enthalpies are off by 7 kJ/mol on average (8%) in 27 cases with no transition metal, which passed, and by 20 (24%) in 14 with one, which missed. Its 16 rates of abstraction are off threefold on average, which passed. Its 12 other rates are off twentyfold, and their changes between like cases by 106%, which missed. The worst are its only two of transition metals: Ti(NMe2)4 with NH3 is ten million times too slow, for no known reason, and Fe(CO)4 with H2, which changes spin, 20,000 times too fast. Its 20 activation energies are off by 7 kJ/mol (42%), which missed. In that order CCSD(T), which lacks that Ti case, is off by 6%, 16%, elevenfold, eightfold and 21%. Four more cases have no calculated rate. Nearly all the rates are of silanes and germanes, and none is of Mo, W, Ru, Rh or Ir, nor of an exchange between centres, a silylation, an addition to an oxo or a transfer of O.", "In 47 random cases with a rate, most of them small, a separate search from other random starts gave one over ten times higher in 1 (2%), by 300,000 times, and over ten times lower in 2.", "DFT refines only the potential's lowest saddle for a stage, unless that fails. "], "molecules": {"NbH3Cp2": {"spin": "singlet", "reacting_bonds": ["Nb–H 1.74 Å, order 0.85"], "charges_e": ["Nb +0.41"], "dipole_D": 2.47, "symmetry_number": 2}, "SiH3N(CH3)2": {"spin": "singlet", "reacting_bonds": ["Si–N 1.72 Å, order 1.11"], "charges_e": ["Si +0.34"], "dipole_D": 1.06, "symmetry_number": 1}, "NbH2(N(CH3)2)Cp2": {"spin": "singlet", "reacting_bonds": ["Nb–N 2.09 Å, order 0.85"], "charges_e": ["Nb +0.55"], "dipole_D": 2.49, "symmetry_number": 1}, "SiH4": {"spin": "singlet", "reacting_bonds": ["Si–H 1.48 Å, order 0.96"], "charges_e": ["Si +0.29"], "dipole_D": 0.0, "symmetry_number": 12}}, "reaction_enthalpy_at_298_K_kJ_mol": {"ωB97M-V": 77.9, "PW6B95-D3(BJ)": 69.9, "PBE0-D3(BJ)": 75.9, "r²SCAN-D4": 68.4, "range": "9.5 kJ/mol, 13% of their mean size", "signs": "agree"}, "of_which_zero_point_kJ_mol": -4.5, "reaction_entropy_at_298_K_J_mol_K": -30.7, "ωB97M-V_reaction_free_energy_at_1_bar_kJ_mol": {"100 °C": 89.5, "200 °C": 92.7, "300 °C": 95.9, "400 °C": 99.1}, "paths": [{"whole_spin": "singlet", "tries": 184, "path": "The lowest found. A lower one may exist.", "stages": [{"imaginary_mode_cm-1": "284i", "enthalpy_over_the_free_reactants_at_298_K_kJ_mol": {"ωB97M-V": 150.6, "PW6B95-D3(BJ)": 126.5, "PBE0-D3(BJ)": 145.5, "r²SCAN-D4": 144.3, "range": "24.1 kJ/mol, 17% of their mean size", "signs": "agree"}, "of_which_zero_point_kJ_mol": 12.2, "entropy_at_298_K_J_mol_K": -212.4, "parting": ["Nb–H 2.30 Å, order 0.25", "Si–N 1.98 Å, order 0.52"], "forming": ["Nb–N 2.43 Å, order 0.43", "Si–H 1.53 Å, order 0.71"], "other_bonds_between_the_two": ["Nb–Si 3.15 Å, order 0.17"], "charge_on_the_first_reactants_atoms_e": 0.34, "structure_Å": "Nb 0.00 0.00 0.00; C -0.62 1.62 1.73; H -0.09 1.62 2.68; C -0.29 2.37 0.59; H 0.57 3.04 0.49; C -1.22 2.07 -0.44; H -1.23 2.50 -1.44; C -2.17 1.17 0.10; H -3.03 0.77 -0.42; C -1.78 0.85 1.42; H -2.29 0.18 2.11; C -0.17 -1.55 -1.86; H 0.30 -1.33 -2.82; C -1.47 -1.18 -1.47; H -2.18 -0.62 -2.07; C -1.70 -1.68 -0.16; H -2.61 -1.58 0.42; C -0.52 -2.35 0.26; H -0.37 -2.87 1.21; C 0.41 -2.29 -0.80; H 1.40 -2.73 -0.79; H 1.68 1.12 1.09; H 0.64 -0.55 1.51; H 0.66 0.77 -1.39; C 2.91 -0.76 -1.64; H 2.76 -1.83 -1.91; H 2.44 -0.14 -2.41; H 4.00 -0.58 -1.66; N 2.37 -0.42 -0.33; C 3.02 -1.25 0.69; H 4.11 -1.25 0.56; H 2.80 -0.83 1.69; H 2.67 -2.30 0.68; Si 2.78 1.46 0.09; H 2.63 1.83 -1.35; H 4.19 1.12 0.48; H 2.78 2.93 0.59"}]}], "rates": {"°C": [100, 200, 300, 400], "log10_rate_constant_cm3_per_molecule_and_s": {"ωB97M-V": [-38.6, -33.9, -30.9, -28.7], "PW6B95-D3(BJ)": [-35.2, -31.3, -28.7, -26.8], "PBE0-D3(BJ)": [-37.9, -33.4, -30.4, -28.3], "r²SCAN-D4": [-37.7, -33.2, -30.3, -28.2], "range": [3.4, 2.6, 2.2, 1.9]}, "ωB97M-V_log10_chance_per_collision": [-29.0, -24.5, -21.4, -19.3], "ωB97M-V_limited_at_300_°C_by": "a saddle", "ωB97M-V_tunnelling_factor_at_the_highest_saddle": [1.1, 1.0, 1.0, 1.0]}, "run_times": ["search over shapes, conformers and spins, with the learned potential OrbMol-v2, 3 runs (5 to 24 atoms): 13 to 170 s each on 4 vCPUs (AMD EPYC, Intel Xeon).", "ωB97X-D3(BJ) relaxations and vibrations, and single points in four functionals, in PySCF (24 atoms): 2,038 s on 8 vCPUs (AMD EPYC).", "ωB97X-D3(BJ) relaxations and vibrations, and single points in four functionals, in PySCF, 2 runs (5 to 13 atoms): 24 to 245 s each on 4 vCPUs (AMD EPYC).", "search over shapes, conformers and spins, with the learned potential OrbMol-v2 (32 atoms): 408 s on 16 vCPUs (AMD EPYC).", "ωB97X-D3(BJ) relaxations and vibrations, and single points in four functionals, in PySCF (32 atoms): 3,727 s on 16 vCPUs (Intel Xeon).", "search for a reaction's path, with the learned potential OrbMol-v2, 2 runs (37 atoms): 1,308 to 2,351 s each on 16 vCPUs (AMD EPYC, Intel Xeon).", "ωB97X-D3(BJ) saddle search and vibrations, and single points in four functionals, in PySCF (37 atoms): 5,587 s on 16 vCPUs (Intel Xeon)."]}